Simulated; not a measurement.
{"series": "Adsorption of Hf(MeCp)2Me(OMe) on metals with adsorbed O", "what_changes": "the metal, with its usual cover of O", "about": "These values are gathered from the members' own records, and the series may have further members that aren't given here. A pair of members is compared in the methods that have both. The methods disagree on it if two put it in opposite orders, each by more than any stated margin, and it's otherwise too close to tell if one is within that margin. Signs are counted likewise. A percentage is null where the mean size is within the margin. Agreement between methods doesn't show that they're right.", "quantities": [{"quantity": "adsorption energy, in eV", "methods_and_checks": ["Plane-wave PAW DFT, with one adsorbate in a periodic slab's cell. A learned potential proposed the poses, r²SCAN+rVV10 relaxed the best, and the other functionals took its lowest structure, which they relaxed again on metals and left as it was elsewhere, so another form may be lower in them. Each value is for the lowest structure found in which the adsorbate stays whole, counted from the clean slab and the free adsorbate, and is negative for binding. A member that reacted in every start, or in effect in its lowest structure, is missing. Reactions weren't searched for and no barrier was calculated, so a member with no remark on a lower product may be only metastable too. Members can also differ in their cell, as each one's coverage shows, and unlike surfaces in their slab's thickness and in how fully they're ended."], "members": [{"member": "Mo(110), with half a layer of O in threefold hollows (2×1)", "note": "0.6 per nm²; C bonded to the surface's Mo at 2.33 Å; the search also met a lower product of a reaction, at -2.48 eV in r²SCAN+rVV10; its class is unchecked against measurements", "r²SCAN+rVV10": -1.67, "rev-vdW-DF2": -1.44, "vdW-DF2": -0.96}, {"member": "Ru(0001), with a quarter layer of O in hcp hollows (2×2)", "note": "0.6 per nm²; Hf bonded to the surface's O at 2.20 Å; the search also met a lower product of a reaction, at -2.83 eV in r²SCAN+rVV10; its class is unchecked against measurements", "r²SCAN+rVV10": -1.99, "rev-vdW-DF2": -1.42, "vdW-DF2": -0.79}, {"member": "W(110), with half a layer of O in threefold hollows (2×1)", "note": "0.6 per nm²; C bonded to the surface's W at 2.32 Å; the search also met a lower product of a reaction, at -2.27 eV in r²SCAN+rVV10; its class is unchecked against measurements", "r²SCAN+rVV10": -1.61, "rev-vdW-DF2": -1.37, "vdW-DF2": -0.82}], "agreement": {"margin": 0.05, "all methods": {"on_each_member's_sign": {"agree": 3, "disagree": 0}, "on_each_pair's_order": {"agree": 1, "disagree": 1, "too_close_to_tell": 1}}, "rev-vdW-DF2 against r²SCAN+rVV10": {"on_each_member's_sign": {"agree": 3, "disagree": 0}, "on_each_pair's_order": {"agree": 1, "disagree": 0, "too_close_to_tell": 2}, "mean_difference": 0.347, "mean_absolute_difference_as_percent_of_the_mean_size": 19.7, "mean_absolute_difference_in_changes_between_members_as_percent_of_their_mean_size": 89.5}, "vdW-DF2 against r²SCAN+rVV10": {"on_each_member's_sign": {"agree": 3, "disagree": 0}, "on_each_pair's_order": {"agree": 1, "disagree": 1, "too_close_to_tell": 1}, "mean_difference": 0.9, "mean_absolute_difference_as_percent_of_the_mean_size": 51.2, "mean_absolute_difference_in_changes_between_members_as_percent_of_their_mean_size": 128.9}}}]}